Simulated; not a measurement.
{"formula": "Rb2MnFeH6", "space_group": "P-3m1", "property": "magnetic ground state among collinear orders", "method": {"name": "r²SCAN", "program": "dft", "known_error": "On insulators without a U in our tests, it told rightly whether a magnet has a net moment or is an antiferromagnet in 124 of 135, missed measured ordered moments by 0.4 μB on average, and gave an order to 9 of 22 that really have none. Its competing phases and elements may have used any of our builds. Put on one zero, their energies agreed within 0.13 meV per atom in nine of ten, but about one magnetic run in fifty ended in another state."}, "notes": ["The moments are spins alone, and a site's is that within a sphere whose radius is about 0.4 of its atom's shortest bond."], "caution": "Some of these results are doubtful; see the notes after them.", "structure": {"cell": {"a": 5.996, "c": 4.776}, "sites": [["Rb", "2d", "1/3", "2/3", 0.2756], ["Mn", "1a", 0, 0, 0], ["Fe", "1b", 0, 0, 0.5], ["H", "6i", 0.1277, 0.8723, 0.7006]], "relaxed_in": "r²SCAN", "starting_structure": "a guess, made by putting other elements into another crystal's structure, and relaxing or resizing it with learned potentials"}, "values": {"magnetic_order": "ferromagnetic", "kind_of_order_is_decided_in_this_method": false, "net_moment_μB_per_formula_unit": 5.0, "magnetisation_T": 0.39, "site_moments_μB": {"Mn": 3.65, "Fe": 0.43}, "list_of_orders": [{"order": "spins opposed in none of the Mn–Mn pairs at 4.78 Å and 2/3 at 6.00 Å", "energy_meV_per_magnetic_atom": -0.4}, {"order": "parallel spins", "energy_meV_per_magnetic_atom": 0}, {"order": "spins opposed in all of the Mn–Mn pairs at 4.78 Å and 2/3 at 6.00 Å", "energy_meV_per_magnetic_atom": 64}, {"order": "spins opposed in all of the Mn–Mn pairs at 4.78 Å and none at 6.00 Å", "energy_meV_per_magnetic_atom": 64}]}, "ground_state": {"method": "r²SCAN", "program": "dft", "energy_above_hull_meV_per_atom": 0}, "notes_on_the_results": {"notes": ["By their coarse meshes of k-points, the list's energies can be several meV off.", "The magnetic order is undecided, since the lowest states are too close to rank with confidence. One of them has opposed spins and no net moment, and the values are for another.", "No state is clearly lower than this one, of those found from six collinear starts. The list's distances and energies, per Mn, are from rougher runs with fewer k-points, on the structure relaxed from parallel spins. With the full k-points, and relaxed only where that promised a gain, the best other state lies 0.4 meV per Mn lower. That is so slight that parallel spins are shown by convention. In the rougher runs, an opposed order at −0.4 meV per Mn has a gap in r²SCAN that is 0.09 eV wider than parallel spins'.", "Without a U, the gap in r²SCAN of a compound with moments on an open d shell can be several times too narrow."]}}